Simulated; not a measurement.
{"property": "nucleation of a metal on a surface: a small cluster, flat against heaped", "metal": "Mn", "atoms": 5, "substrate": "bare C54-TiSi₂(001)", "series": ["Mn clusters on bare C54-TiSi₂(001), by the number of atoms", "Clusters of 5 atoms on bare C54-TiSi₂(001), by the metal", "Clusters of 5 Mn atoms, by the substrate"], "slab": "The slab was cut from the bulk crystal, with 4 atomic layers. The lowest 2 are held at the bulk's places. Its cell has 96 atoms. This four-layer slab takes a slight (2×1) distortion, which is calculated and not a measured one. This clean face is only metastable. ", "method": "Plane-wave PAW DFT, with a dipole correction, a 3×3 k-mesh and 0.15 eV of Gaussian smearing, from which the energies are extrapolated to none. r²SCAN+rVV10 (cutoff 510 eV) chose the structures. RPBE (420 eV) and PBEsol (420 eV) relaxed those again wherever they give a value, with no wider search. All are on r²SCAN+rVV10's lattice. In the DFT code each final energy had a search for lower electronic states with collinear spins, which doesn't try every magnetic order. There is no spin–orbit, zero-point or thermal term, and no vibrations were calculated. The free atom is in each method's lowest state, which needn't be the real atom's.", "search": "The learned potentials PET-MAD-S v1.6.0 and PET-OMat-S v1.0.0 (with D3) and a third one relaxed 550 random, grown and altered starts, and any that split or came within 4.3 Å of its periodic image was dropped. r²SCAN+rVV10 at 450 eV on a 2×2 k-mesh shifted off Γ began to relax 26 of their low structures, and went on with 8, of which 4 had the full settings. A potential also chose some of the relaxations' steps, but every structure here ends on DFT's own forces (at most 0.06 eV/Å, or 0.08 in the other relaxed methods).", "definitions": "A cluster is heaped if an atom sits on top of others, or stands over 1.2 Å above one and clearly further from the slab, so an upright one counts. Any other is called flat, and can be tilted, puckered or even three-dimensional. Either may be a saddle. One under which a bond of the slab has parted counts apart, as reacted. Reactions, alloying and defects weren't searched for. But for their difference, the energies are of the lower of flat and heaped, and a positive binding is a gain.", "known_errors": "This method missed our own marks against measurements. In r²SCAN+rVV10, dimers' binding on metals had a median error of 47% (0.09 eV; always guessing the measured median gives 34%), too strong in 6 of 14, with the right sign in 10 of 11 changes over 0.1 eV. Lone atoms' binding, nearly all on metals, had a median error of 26% (0.53 eV; always guessing the measured median gives 15%), too strong in 21 of 26, with the right sign in 48 of 62 changes over 0.1 eV. Whether the flat cluster of six is the lower gave the observed wetting in 50 of 59 pairs, and wrongly said 'wets' in 9 and 'does not wet' in 0, while guessing that metals alone are wetted gets 50. No nitride, silica or passivated face was among these. A search of twice the effort from another seed, on 25 random pairs of this sort, ended over 0.1 eV lower for 8 of 129 structures and as much higher for 1 (by at most 1.2 eV, or 11% of that one's binding against free atoms). It found 6 forms that the first hadn't, and missed 3. With a denser mesh (and a metal one layer thicker) or a wider sheet, the binding per atom of 12 clusters of four against free atoms moved by at most 0.09 eV (2%). Heaped less flat moved by at most 0.11 eV (10% of its mean size), but for one case whose new search missed the lowest heap, by 2.0 eV.", "doubts": ["Some of these results are doubtful; see the notes after them."], "energies_eV": {"heaped less flat, for the whole cluster (positive if flat is lower)": {"r²SCAN+rVV10": 0.39, "RPBE": 0.27, "PBEsol": 0.17}, "binding per atom, against lone adatoms": {"r²SCAN+rVV10": 0.52, "RPBE": 0.52, "PBEsol": 0.6}, "binding of the last atom, against a lone adatom": {"r²SCAN+rVV10": 0.66, "RPBE": 0.6, "PBEsol": 0.55}, "binding per atom, against free atoms": {"r²SCAN+rVV10": 3.01, "RPBE": 2.68, "PBEsol": 3.68}, "binding against two clusters, of 3 and 2 atoms": {"r²SCAN+rVV10": 0.39, "RPBE": 0.21, "PBEsol": 0.29}}, "agreement_on_the_sign": {"heaped less flat, for the whole cluster (positive if flat is lower)": "all 3 methods agree", "binding per atom, against lone adatoms": "all 3 methods agree"}, "reacted_over_the_lowest_intact_in_r²SCAN+rVV10_eV": -1.95, "structures_in_r²SCAN+rVV10": {"surface_cell_ang": [[12.55, 0.0], [-1.76, 12.49]], "flat": {"shape": "planar", "raised_atoms": 0, "distances_between_neighbours_ang": [2.74, 2.76, 2.88, 2.88, 2.9, 2.93], "each_atom's_nearest_in_the_slab_ang": ["Si 2.46, Si 2.47, Ti 2.54", "Si 2.48, Si 2.49, Ti 2.64", "Si 2.49, Si 2.50, Ti 2.57", "Si 2.41, Si 2.41, Ti 2.51", "Si 2.42, Si 2.45, Ti 2.58"], "heights_over_the_clean_slab's_highest_atom_but_H_ang": [1.84, 1.93, 1.81, 1.71, 1.77], "largest_move_of_a_slab_atom_but_H_ang": 0.41, "bader_charge_e": 0.58, "atoms'_Hirshfeld_moments_muB": [3.8, 4.1, 4.0, 3.9, 4.1], "moment_of_the_cell_muB": 14.6, "work_function_eV": 3.6, "binding_within_the_cluster_lifted_off_and_frozen_eV": 3.9, "binding_of_that_frozen_cluster_to_the_slab_eV": 11.17, "distance_to_its_periodic_image_ang": 7.1, "atoms_from_its_middle_ang": ["Mn -1.43 -0.24 0.03", "Mn 1.27 -0.71 0.12", "Mn 0.47 1.93 -0.01", "Mn -2.40 2.49 -0.10", "Mn 2.10 -3.47 -0.04"], "nearest_slab_atoms_ang": ["Si -3.98 1.77 -1.78", "Si -1.86 4.14 -1.78", "Si 0.54 -3.92 -1.84", "Si 3.56 -4.46 -1.75", "Si -3.01 -0.74 -1.78", "Si -0.21 -1.44 -1.75", "Si 1.85 0.81 -1.75", "Si 0.72 3.65 -1.77", "Ti -1.13 1.34 -1.94", "Ti 2.60 -1.75 -1.91"]}, "heaped": {"shape": "three-dimensional", "raised_atoms": 1, "distances_between_neighbours_ang": [2.63, 2.63, 2.64, 2.64, 2.78, 2.78, 3.08, 3.08], "each_atom's_nearest_in_the_slab_ang": ["Si 3.85", "Si 2.45, Si 2.48, Ti 2.71", "Si 2.45, Si 2.48, Ti 2.71", "Si 2.44, Si 2.47, Ti 2.70", "Si 2.44, Si 2.47, Ti 2.70"], "heights_over_the_clean_slab's_highest_atom_but_H_ang": [3.51, 1.9, 1.9, 1.87, 1.87], "largest_move_of_a_slab_atom_but_H_ang": 0.22, "bader_charge_e": 0.48, "atoms'_Hirshfeld_moments_muB": [4.3, -4.0, -4.0, -3.9, -3.9], "moment_of_the_cell_muB": -7.0, "work_function_eV": 3.8, "binding_within_the_cluster_lifted_off_and_frozen_eV": 5.33, "binding_of_that_frozen_cluster_to_the_slab_eV": 9.35, "distance_to_its_periodic_image_ang": 9.1, "atoms_from_its_middle_ang": ["Mn 0.00 0.00 1.30", "Mn -1.83 1.01 -0.31", "Mn 1.83 -1.01 -0.31", "Mn 0.80 1.90 -0.34", "Mn -0.80 -1.90 -0.34"], "nearest_slab_atoms_ang": ["Si 0.46 -1.23 -2.33", "Si -0.46 1.23 -2.33", "Si -1.43 -3.36 -2.22", "Si 1.44 3.36 -2.22", "Si 3.22 -1.89 -2.16", "Si -3.22 1.89 -2.16", "Ti -2.30 -0.78 -2.29", "Ti 2.30 0.78 -2.29"]}, "reacted": {"shape": "three-dimensional", "distances_between_neighbours_ang": [2.37, 2.6, 2.66, 2.74, 2.85, 2.88, 3.06, 3.16], "each_atom's_nearest_in_the_slab_ang": ["Si 2.27, Si 2.28, Si 2.35, Ti 2.39, Si 2.44, Si 2.48", "Si 2.44, Si 2.45, Si 2.59", "Si 2.44, Si 2.54", "Si 2.26, Si 2.31, Si 2.31, Ti 2.40, Ti 2.55", "Si 2.34, Si 2.43, Ti 2.56, Ti 2.67"], "heights_over_the_clean_slab's_highest_atom_but_H_ang": [-0.5, 1.82, 1.19, -0.44, 0.06], "slab_bonds_parted": {"Si–Si": 9, "Si–Ti": 9, "Ti–Ti": 1}, "largest_move_of_a_slab_atom_but_H_ang": 2.87, "bader_charge_e": -0.14, "atoms'_Hirshfeld_moments_muB": [1.2, 4.2, -3.8, 1.7, -3.1], "moment_of_the_cell_muB": -0.3, "work_function_eV": 4.36, "distance_to_its_periodic_image_ang": 9.5, "atoms_from_its_middle_ang": ["Mn -1.62 -0.57 -0.93", "Mn -0.34 -1.68 1.39", "Mn -0.40 0.98 0.77", "Mn 0.89 2.12 -0.86", "Mn 1.47 -0.85 -0.37"], "nearest_slab_atoms_ang": ["Si 1.86 3.96 0.02", "Si -2.27 0.71 -2.69", "Si -1.48 -1.93 -2.75", "Si 2.36 2.17 -2.65", "Si -0.41 2.73 -2.67", "Si -0.17 -2.41 -0.93", "Ti -2.77 -2.53 -0.19", "Ti 3.04 1.17 -0.36", "Si 3.73 -1.74 -0.30", "Si -2.38 1.70 -0.46", "Si -2.43 -0.41 1.41", "Ti -0.84 3.95 -0.48", "Si -0.75 -4.13 0.65", "Si -4.12 -0.16 -0.36", "Ti 0.44 0.17 -2.61", "Si 1.52 -2.45 -2.62", "Si 3.20 -0.42 -2.49", "Ti 1.89 -3.81 -0.46", "Ti -4.01 -1.43 -2.61", "Ti 1.44 4.76 -2.56"]}}, "lone_adatom": {"binding_against_the_free_atom_eV": {"r²SCAN+rVV10": 2.49, "RPBE": 2.16, "PBEsol": 3.08}, "in_r²SCAN+rVV10": {"each_atom's_nearest_in_the_slab_ang": ["Si 2.40, Si 2.40"], "heights_over_the_clean_slab's_highest_atom_but_H_ang": [1.87], "largest_move_of_a_slab_atom_but_H_ang": 0.2, "bader_charge_e": 0.16, "atoms'_Hirshfeld_moments_muB": [4.4], "moment_of_the_cell_muB": 2.2, "work_function_eV": 3.8}}, "free_atom's_unpaired_electrons": {"r²SCAN+rVV10": 5.0, "RPBE": 5.0, "PBEsol": 5.0}, "clean_slab_in_r²SCAN+rVV10": {"work_function_eV": 3.84}, "other_runs": "Those of the lone adatom, the clean slab and the other references are in this pair's record of two atoms, and each smaller cluster's in its own.", "notes_on_the_results": {"doubts": ["With 1, 2, 3, 4 and 5 Mn a reacted structure lies lower in r²SCAN+rVV10, so the intact ones that the energies use are only metastable."]}, "run_times": ["relaxations with a learned potential, and not DFT, 5 runs (101 atoms): 1 to 19 s each on one shared H100.", "search for a cluster's structures on the learned potential PET-MAD-S v1.6.0 (101 atoms): 1,146 s on 8 vCPUs (AMD EPYC).", "search for a cluster's structures on the learned potential PET-OMat-S v1.0.0 (101 atoms): 426 s on 8 vCPUs (Intel Xeon).", "r²SCAN+rVV10 points of a first look at a cluster, in the DFT code, 11 runs (101 atoms): 18 to 25 s each on one H100.", "r²SCAN+rVV10 points of a first look at a cluster (first steps chosen on PET-MAD-S v1.6.0, corrected to them), in the DFT code, 9 runs (101 atoms): 29 to 60 s each on one H100.", "r²SCAN+rVV10 points of a first look at a cluster (first steps chosen on PET-OMat-S v1.0.0, corrected to them), in the DFT code, 6 runs (101 atoms): 24 to 29 s each on one H100.", "r²SCAN+rVV10 points that relax a cluster (first steps chosen on PET-OMat-S v1.0.0, corrected to them), in the DFT code, 2 runs (101 atoms): 30 to 47 s each on one H100.", "r²SCAN+rVV10 points that relax a cluster, in the DFT code, 3 runs (101 atoms): 11 to 25 s each on one H100.", "r²SCAN+rVV10 points that relax a cluster (first steps chosen on PET-MAD-S v1.6.0, corrected to them), in the DFT code, 3 runs (101 atoms): 46 to 77 s each on one H100.", "r²SCAN+rVV10 points that relax a cluster, with the search for lower states, in the DFT code, 2 runs (101 atoms): 99 to 100 s each on one H100.", "r²SCAN+rVV10 points that relax a cluster, with the search for lower states (first steps chosen on PET-OMat-S v1.0.0, corrected to them), in the DFT code (101 atoms): 112 s on one H100.", "r²SCAN+rVV10 points that relax a cluster, with the search for lower states (first steps chosen on PET-MAD-S v1.6.0, corrected to them), in the DFT code (101 atoms): 112 s on one H100.", "RPBE points that relax a cluster, with the search for lower states, in the DFT code, 2 runs (101 atoms): 45 to 60 s each on one H100.", "PBEsol points that relax a cluster, with the search for lower states, in the DFT code, 2 runs (101 atoms): 64 to 66 s each on one H100.", "r²SCAN+rVV10 single points of a cluster lifted off its slab, with the search for lower states, in the DFT code, 2 runs (5 atoms): 13 to 16 s each on one H100."]}